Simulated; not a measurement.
{"title": "Diffusion of Os through ZrC, as an interstitial", "series": ["Guests in ZrC, between the sites", "Os in conducting carbides, between the sites"], "method": "Plane-wave PAW DFT in our DFT code, in a neutral periodic cell of the ideal crystal, of fixed size, at 0 K, with no zero-point energy or spin–orbit coupling. The learned potential PET-OMat-S 1.0 proposed starting structures, and gives none of the values. r²SCAN relaxed them with quicker settings: a 2×2×2 k-mesh, a smearing of 0.2 eV, coarser grids, larger cores for a host's late metals, and plane waves that fade out around 390 eV. r²SCAN's energies are single points at those structures, on a 5×5×5 mesh (interpolated from a coarser one) with that cutoff at 570 eV and a search for lower electronic and magnetic states, and are extrapolated from a smearing of 0.1 eV to none. PBEsol, RPBE and optB86b-vdW gave single points on the coarse mesh, with spin only where r²SCAN has moments and with those structures stretched to each one's own lattice, and take r²SCAN's correction for the mesh.", "search": "The potential found 7 forms and tried 43 paths between them. r²SCAN then made 11 relaxations, screened the saddles that could matter by single points, and made 2 climbing-image elastic bands, from bent starts. No saddle's vibrations were calculated. The search lets the guest push out a host atom that stays near, but adds no other defect to the ideal crystal. This is diffusion through the perfect lattice, while in a real film grain boundaries are often much faster.", "definitions": "The migration barrier is the highest saddle of the lowest path found on which the guest can travel without end, over the defect's lowest form. The highest saddle over the guest's own element is the solution energy plus the barrier. The guest comes from hexagonal close-packed Os. The host's formation energy takes its carbon from diamond. A relaxation volume is by how much the defect would swell a free crystal, and directions are on the conventional cell's three axes.", "known_errors": "Interstitials' barriers in compounds haven't been checked against measurements. In tests, a final mesh 1.6 times as dense moved 9 barriers by 0.01 eV on average (0.4% of their size, and 0.03 eV at most), and 21 vacancies' formation energies by 0.03 eV on average (1.4% of their size, and 0.13 eV at most). Cells of twice the size moved 14 barriers by 0.09 eV on average (3.0% of their size, and 0.39 eV at most), and 12 vacancies' formation energies by 0.07 eV on average (2.3% of their size, and 0.29 eV at most). VASP in our DFT code's place moved 7 barriers by 0.01 eV on average (0.3% of their size, and 0.02 eV at most), and 4 vacancies' formation energies by 0.01 eV on average (0.3% of their size, and 0.02 eV at most). The search can miss a lower path or form. Of 53 routes that a test searched again, twice as hard and with other potentials, 4 ended with a saddle or a resting form over 0.1 eV lower, and 2 with one that much higher, by up to 23% of the barrier. ", "host": {"name": "ZrC", "structure": "rock salt", "space_group": "Fm-3m (225)", "r²SCAN lattice constants, Å": [4.712, 4.712, 4.712], "r²SCAN bulk modulus, GPa": 230, "supercell": "128 sites, at least 13.33 Å from their images", "formation energy, eV per atom": {"r²SCAN": -1.06, "PBEsol": -0.93, "RPBE": -0.92, "optB86b-vdW": -0.99}, "r²SCAN mean Bader charges, e": {"Zr": 2.0, "C": -2.0}, "r²SCAN chemical potentials, in eV from the pure elements'": {"Zr-rich (where C vacancies cost nothing)": {"Zr": -0.98, "C": -1.14}, "C-rich": {"Zr": -2.13, "C": 0.0}}}, "values": {"migration barrier, eV": {"r²SCAN": 1.03, "PBEsol": 0.82, "RPBE": 0.91, "optB86b-vdW": 0.9}, "solution energy, eV": {"r²SCAN": 8.19, "PBEsol": 8.47, "RPBE": 8.0, "optB86b-vdW": 8.39}, "highest saddle over the guest's own element, eV": {"r²SCAN": 9.23, "PBEsol": 9.29, "RPBE": 8.91, "optB86b-vdW": 9.29}, "directions": "That barrier is for travel in all three dimensions.", "agreement": "r²SCAN, PBEsol, RPBE and optB86b-vdW put the migration barrier from 0.82 to 1.03 eV, a spread of 20% of r²SCAN's value."}, "rates": {"about": "Each is log₁₀ of a rate in s⁻¹, as ν exp(−E/kT) with that functional's energy. ν is 3.1 THz, the frequency in a sine-shaped well of the limiting hop's r²SCAN height, length and mass. That leaves out the entropy and the number of equivalent hops, which can add two or more decades, and an error of 0.1 eV is 0.75 decades at 400 °C.", "one interstitial's passages over the highest saddle": {"100 °C": {"r²SCAN": -1.5, "PBEsol": 1.4, "RPBE": 0.2, "optB86b-vdW": 0.3}, "400 °C": {"r²SCAN": 4.7, "PBEsol": 6.3, "RPBE": 5.7, "optB86b-vdW": 5.8}, "800 °C": {"r²SCAN": 7.6, "PBEsol": 8.6, "RPBE": 8.2, "optB86b-vdW": 8.3}}}, "the lowest form, in r²SCAN": {"form": "The guest lies off the sites, 1.24 Å from the nearest. Empty or shared site: Zr (1.2 Å from the guest). An atom of Zr (2.2 Å from the guest) lies off the sites, 2.13 Å from an atom of C.", "guest's nearest atoms' distances, Å": {"C": [1.95, 1.95, 1.95], "Zr": [2.24]}, "guest's Bader charge, e": 0.14, "guest's Bader volume, Å³": 14.9, "guest's moment, μB": 0.0, "relaxation volume, Å³": 25.9, "atoms around the guest (x y z from it, Å)": "C -0.65 -0.65 1.72; C -0.65 1.72 -0.65; C 1.72 -0.65 -0.65; Zr -1.29 -1.29 -1.29; Zr 1.81 1.81 -0.72; Zr -0.72 1.81 1.81; Zr 1.81 -0.73 1.81; C 1.71 1.71 1.71; C -0.73 -0.73 -3.26; C -3.27 -0.73 -0.73; C -0.73 -3.27 -0.73"}, "the highest saddle, in r²SCAN": {"on a hop in which": "the guest moves 1.43 Å and an atom of Zr moves 1.15 Å", "guest's nearest atoms' distances, Å": {"C": [1.93, 1.93, 2.3, 2.31], "Zr": [2.24, 2.51]}, "guest's Bader charge, e": 0.2, "guest's Bader volume, Å³": 14.6, "guest's moment, μB": 0.0, "relaxation volume, Å³": 25.0, "atoms around the guest (x y z from it, Å)": "C -0.81 -1.75 0.00; C 1.75 0.81 0.00; Zr -1.58 1.58 -0.01; C -0.77 0.77 2.02; C -0.77 0.78 -2.04; Zr 1.77 -1.77 0.00; Zr -0.82 -1.58 2.35; Zr 1.59 0.83 2.35; Zr 1.58 0.82 -2.35; Zr -0.82 -1.59 -2.36; C 1.58 -1.58 2.36; C 1.58 -1.58 -2.37"}, "path": {"about": "Energies here are r²SCAN's with the quicker settings, over form A, which is the lowest with the final ones. These hops can be repeated without end, and each round advances the guest by 1.67 Å along [0 1 -1] on average.", "forms": {"A": {"energy, eV": 0.0, "form": "The guest lies off the sites, 1.24 Å from the nearest. Empty or shared site: Zr (1.2 Å from the guest). An atom of Zr (2.2 Å from the guest) lies off the sites, 2.13 Å from an atom of C."}, "B": {"energy, eV": 0.21, "form": "The guest lies off the sites, 1.44 Å from the nearest."}}, "hops": [{"from": "A", "to": "B", "in which": "the guest moves 0.82 Å", "top, eV": 0.52}, {"from": "B", "to": "A", "in which": "the guest moves 0.82 Å", "top, eV": 0.52}, {"from": "A", "to": "A", "in which": "the guest moves 1.43 Å and an atom of Zr moves 1.15 Å", "top, eV": 1.04}]}, "run_times": ["r²SCAN relaxation of the perfect supercell, in our DFT code (128 atoms): 56 s on 16 vCPUs (AMD EPYC).", "r²SCAN single points at the full cutoff, on the fine mesh with a search for lower electronic states, and on the coarse mesh, in our DFT code, 3 runs (128 to 129 atoms): 32 to 45 s each on one H100.", "single points in PBEsol, RPBE, optB86b-vdW, in our DFT code, 2 runs (128 to 129 atoms): 10 to 17 s each on one H100.", "relaxations of a reference crystal or molecule in each functional, in our DFT code, 8 runs (2 to 8 atoms): 8 to 30 s each on 8 vCPUs (AMD EPYC, AMD EPYC 9755, Intel Xeon, Intel Xeon 6975P-C).", "a search for forms and paths with the learned potential PET-OMat-S 1.0, which only proposes structures (129 atoms): 706 s on 8 vCPUs (Intel Xeon).", "a stretch of the search for the lowest path, which is many r²SCAN relaxations and elastic bands, in our DFT code (129 atoms): 76 s on one H100."]}